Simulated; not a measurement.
{"formula": "V2CSe2", "space_group": "P-3m1", "property": "magnetocrystalline anisotropy and orbital moments", "method": {"name": "r²SCAN with spin–orbit coupling, in the projected form, by second variation, summed by tetrahedra", "program": "dft", "known_error": "On 20 ferromagnetic metals in our tests, given their measured structures and orders, it had the measured easy direction for 16 and the anisotropy constant within a factor of two for 10, but another order can reverse its sign. r²SCAN has no unique form for spins that can tilt. On 60 random magnets with small cells, in the DFT code but with smearing, older PAW data and coarser k-meshes, the spin–orbit part in its multicollinear form, which we trust less, differed from the projected form's by a median of 21%, and had the other sign for 6. In the projected form, second variation came within 10% of self-consistent runs for 56 of the 58 of those that had both."}, "notes": ["The anisotropy is for 0 K, and includes the dipolar energy."], "caution": "The crystal's structure or ground state is in some doubt; see the notes after the results.", "values": {"anisotropy_constant_MJ_per_m3": 0.048, "anisotropy_energy_meV_per_magnetic_atom": 0.011, "easy_axis": "[0.50 1 −0.47]", "hard_axis": "[0.50 1 0.20]", "direction_is_clear_of_the_k_point_error": true}, "structure": {"cell": {"a": 3.118, "c": 8.848}, "sites": [["V", "2d", "1/3", "2/3", 0.119], ["C", "1a", 0, 0, 0], ["Se", "2d", "1/3", "2/3", 0.6872]], "relaxed_in": "r²SCAN+rVV10", "starting_structure": "a guess, made by putting other elements into a known structure and scaling its cell"}, "ground_state": {"method": "r²SCAN+rVV10", "program": "dft", "energy_above_hull_meV_per_atom": 104, "magnetic_order": "antiferromagnetic", "kind_of_order_is_decided_in_this_method": false}, "notes_on_the_results": {"notes": ["In the calculated order, spins are opposed in 1/3 of the V–V pairs at 2.77 Å and in 2/3 at 3.12 Å. The real crystal's pattern can be another.", "Spin–orbit coupling is added to the collinear state by second variation. In r²SCAN the spin moments within atomic spheres are V ±0.19 μB.", "The easiest direction is [0.50 1 −0.47]. Spins along a cost 0.0112 meV per magnetic atom more, and along [0.50 1 0.20], the hardest, 0.0168. The barrier between the first two is K = 0.048 MJ/m³, to within about 0.003 from the k-points and how they are summed. The order has less symmetry than the crystal, and this is for the domain whose spins are reversed by the shortest step along [110] and kept by that along a.", "In meV per magnetic atom, the energy along a less that along [0.50 1 −0.47] is made of +0.0106 from spin–orbit coupling in second variation with smearing, +0.0010 from removing the smearing and −0.0004 from the dipolar fields between the atoms (without a sample's shape). Half the change in each element's spin–orbit energy is V +0.0012, C +0.0000, Se +0.0091. That splits what two elements cause together equally between them, and would add up to the first part if second order were exact.", "Orbital moments projected on orthogonalised (Löwdin) atomic orbitals are all under 0.002 μB.", "The dipolar part is summed over the spin density of the run without spin–orbit coupling. It leaves out each atom's field on itself, taking an atom to be all the points that lie nearest to it.", "In its projected form, r²SCAN sees the spin density only along the direction that is being tested, so a tilt of the spins away from that direction has no exchange field.", "The finest k-mesh has 2,016 points. The directions' energies are summed on it by tetrahedra, which have no smearing but converge more slowly with the k-mesh. The density, the spin and orbital moments and the elements' shares have a Gaussian smearing of 0.1 eV. The PAW data and the cutoff, of 495 eV, are the defaults of the DFT code.", "The remaining notes are on the crystal's structure and ground state.", "The magnetic order is undecided, since the lowest states are too close to rank with confidence. DFT often gives a metal weak moments that the real one lacks, so this one's may not be real."]}, "run_times": {"this_property": ["r²SCAN single point (10 atoms, 252 k-points, spin-polarised): 25 s on 4 vCPUs (Intel Xeon).", "NumPy and SciPy, dipolar sum over the spin density: 3 s on 4 vCPUs (Intel Xeon).", "r²SCAN single point with force-theorem magnetic anisotropy, continued from the converged state (10 atoms, 252 k-points, 2,016-point k-mesh for the non-self-consistent bands, spin-polarised): 5.2 min on 4 vCPUs (Intel Xeon).", "Together these used 23 vCPU-minutes."]}}